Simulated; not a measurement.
{"reaction": "Co(tmeda)Cl2 + SiH4 → Co(tmeda)(SiH3)Cl + HCl", "what": "Silylation in the gas: the SiH3 of SiH4 takes the place of Cl on Co, and that leaves with its H.", "abbreviations": {"tmeda": "tetramethylethylenediamine, C6H16N2"}, "about": "One reaction of two uncharged molecules in the gas. The first is a precursor for atomic layer or chemical vapour deposition, a fragment of one or the product of its earlier exchanges, and the other a co-reactant, etchant, by-product or radical that it may meet. Such reactions run where doses overlap, and are only analogues of those on a surface. The reaction was listed by rule, so the same pair may react faster in another way, and its molecules may never have been made. Each is taken as a monomer, though some, such as BH3 and many of Al's, dimerise. Formulas show which atoms are joined, and no multiple bonds.", "method": {"program": "PySCF 2.15.1, in Gaussian basis sets with density fitting. Elements beyond Kr have scalar-relativistic core potentials, and lighter ones no relativity.", "search": "The learned potential OrbMol-v2 searched each molecule's shapes, conformers and spins. It sought the path from random guesses with the bonds half made, and by drawing the free molecules together, and followed each saddle down on both sides. Isomers of one complex are taken to interconvert freely.", "structures": "The lowest few forms of each molecule and the lowest path's saddles were relaxed in ωB97X-D3(BJ), in def2-TZVP with def2-SVP on C and H. So were that path's intermediates, and the reactants' complex and the deepest one where the potential binds them by over 34 kJ/mol, in one whole spin. That functional also gave the harmonic vibrations (by finite differences), the dipoles, the Mayer bond orders and the Hirshfeld charges, whose free atoms are spherical, spin-restricted Hartree–Fock ones.", "energies": "Single points on those structures in def2-TZVPD, with no counterpoise correction. ωB97M-V is the main method, and each molecule has the spin that is lowest in it. Open shells are unrestricted, and so is a singlet saddle, pair's complex or molecule with a partly filled d shell, where ωB97X-D3(BJ) finds that lower. Those states were tested for stability only in that functional, from which the others start. The d⁰ molecules of Cr, Ru and Os were tested too, unless a doubt says otherwise, but are taken as open shells only where all four functionals prefer that by 8 kJ/mol or more, since exact exchange favours it. Other singlet molecules are restricted and untested. r²SCAN has no exact exchange, and usually puts barriers too low. Spin–orbit coupling is left out, but for the levels of free O, OH and halogen atoms, which are from separate first-order PBE0 runs in our DFT code.", "thermal_terms": "Ideal gases at 1 bar, of rigid rotors with unscaled harmonic vibrations, each in one conformer. The entropy of modes under about 100 cm⁻¹ is damped by Grimme's formula. All the methods share these terms.", "rates": "Transition-state theory from the free reactants over each saddle, with Eckart's tunnelling. That is in series with their meeting, as hard spheres 5 Å across, and with the products' parting, by detailed balance with such a meeting (or for a single product, with its falling apart at kT/h). They're forward rates, in the limit of high pressure, with any complex in a steady state. An error of 10 kJ/mol changes one eightfold at 300 °C. The shared entropies' error can be tenfold too, and isn't in the spread."}, "known_errors": ["Against measurements on small molecules, ωB97M-V missed three of our five marks. Its reaction enthalpies are off by 7 kJ/mol on average (8%) in 27 cases with no transition metal, which passed, and by 20 (24%) in 14 with one, which missed. Its 16 rates of abstraction are off threefold on average, which passed. Its 12 other rates are off twentyfold, and their changes between like cases by 106%, which missed. The worst are its only two of transition metals: Ti(NMe2)4 with NH3 is ten million times too slow, for no known reason, and Fe(CO)4 with H2, which changes spin, 20,000 times too fast. Its 20 activation energies are off by 7 kJ/mol (42%), which missed. In that order CCSD(T), which lacks that Ti case, is off by 6%, 16%, elevenfold, eightfold and 21%. Four more cases have no calculated rate. Nearly all the rates are of silanes and germanes, and none is of Mo, W, Ru, Rh or Ir, nor of an exchange between centres, a silylation, an addition to an oxo or a transfer of O.", "In 47 random cases with a rate, most of them small, a separate search from other random starts gave one over ten times higher in 1 (2%), by 300,000 times, and over ten times lower in 2.", "DFT refines only the potential's lowest saddle for a stage, unless that fails. "], "molecules": {"Co(tmeda)Cl2": {"spin": "quartet", "reacting_bonds": ["Co–Cl 2.21 Å, order 0.85"], "charges_e": ["Co +0.26"], "dipole_D": 8.75, "symmetry_number": 2}, "SiH4": {"spin": "singlet", "reacting_bonds": ["H–Si 1.48 Å, order 0.96"], "dipole_D": 0.0, "symmetry_number": 12}, "Co(tmeda)(SiH3)Cl": {"spin": "quartet", "reacting_bonds": ["Co–Si 2.40 Å, order 0.90"], "charges_e": ["Co +0.17"], "dipole_D": 8.72, "symmetry_number": 1}, "HCl": {"spin": "singlet", "reacting_bonds": ["H–Cl 1.28 Å, order 0.99"], "dipole_D": 1.26, "symmetry_number": 1}}, "reaction_enthalpy_at_298_K_kJ_mol": {"ωB97M-V": 150.4, "PW6B95-D3(BJ)": 149.6, "PBE0-D3(BJ)": 140.7, "r²SCAN-D4": 140.6, "range": "9.8 kJ/mol, 7% of their mean size", "signs": "agree"}, "of_which_zero_point_kJ_mol": -5.0, "reaction_entropy_at_298_K_J_mol_K": 13.8, "ωB97M-V_reaction_free_energy_at_1_bar_kJ_mol": {"100 °C": 145.5, "200 °C": 144.1, "300 °C": 142.6, "400 °C": 141.0}, "paths": [{"whole_spin": "quartet", "tries": 144, "path": "The lowest found. A lower one may exist.", "stages": [{"saddle_between": "the reactants' complex and the products' complex, by descents on the potential, whose saddle is like this one", "imaginary_mode_cm-1": "777i", "enthalpy_over_the_free_reactants_at_298_K_kJ_mol": {"ωB97M-V": 159.7, "PW6B95-D3(BJ)": 146.5, "PBE0-D3(BJ)": 134.4, "r²SCAN-D4": 124.0, "range": "35.7 kJ/mol, 25% of their mean size", "signs": "agree"}, "of_which_zero_point_kJ_mol": -3.8, "entropy_at_298_K_J_mol_K": -144.6, "parting": ["Co–Cl 2.75 Å, order 0.32", "H–Si 1.86 Å, order 0.30"], "forming": ["Co–Si 2.52 Å, order 0.62", "H–Cl 1.56 Å, order 0.42"], "other_bonds_between_the_two": ["Co–H 1.83 Å, order 0.18"], "charge_on_the_first_reactants_atoms_e": 0.07, "spin_on_them": 2.91, "structure_Å": "Co 0.00 0.00 0.00; C -0.62 -2.92 -0.58; H -1.32 -2.47 -1.30; H 0.36 -3.02 -1.07; H -0.98 -3.91 -0.26; N -0.48 -2.02 0.58; C 0.47 -2.61 1.54; H 0.71 -1.91 2.34; H 1.40 -2.86 1.02; H 0.05 -3.54 1.98; C -1.80 -1.78 1.20; H -2.20 -2.71 1.64; H -2.48 -1.46 0.39; C -1.70 -0.69 2.26; H -1.05 -1.03 3.08; H -2.70 -0.52 2.71; N -1.16 0.57 1.71; C -0.39 1.29 2.74; H -1.02 1.51 3.61; H 0.47 0.69 3.05; H -0.02 2.23 2.30; C -2.25 1.42 1.20; H -2.90 1.74 2.03; H -2.84 0.87 0.46; H -1.82 2.30 0.70; Cl 0.75 2.64 -0.19; Cl -1.21 0.12 -1.86; Si 2.50 -0.26 0.02; H 2.52 -1.54 -0.75; H 2.89 -0.62 1.42; H 1.37 1.21 -0.08; H 3.59 0.59 -0.52"}], "lowest_complexes_found": [{"what": "the products' complex", "enthalpy_over_the_free_reactants_at_298_K_kJ_mol": {"ωB97M-V": 118.4, "PW6B95-D3(BJ)": 117.1, "PBE0-D3(BJ)": 104.2, "r²SCAN-D4": 104.7, "range": "14.2 kJ/mol, 13% of their mean size", "signs": "agree"}, "entropy_at_298_K_J_mol_K": -119.9, "parting": ["Co–Cl 3.75 Å, order 0.05", "H–Si 4.10 Å, order 0.00"], "forming": ["Co–Si 2.40 Å, order 0.92", "H–Cl 1.31 Å, order 0.88"], "charge_on_the_first_reactants_atoms_e": 0.19, "spin_on_them": 2.88}]}], "rates": {"°C": [100, 200, 300, 400], "log10_rate_constant_cm3_per_molecule_and_s": {"ωB97M-V": [-36.2, -31.3, -28.1, -25.8], "PW6B95-D3(BJ)": [-34.5, -30.0, -27.0, -24.8], "PBE0-D3(BJ)": [-32.8, -28.6, -25.8, -23.9], "r²SCAN-D4": [-31.3, -27.5, -24.9, -23.0], "range": [4.9, 3.8, 3.2, 2.8]}, "ωB97M-V_log10_chance_per_collision": [-26.8, -22.0, -18.8, -16.5], "ωB97M-V_limited_at_300_°C_by": "a saddle", "ωB97M-V_tunnelling_factor_at_the_highest_saddle": [1.4, 1.3, 1.2, 1.1]}, "run_times": ["search over shapes, conformers and spins, with the learned potential OrbMol-v2, 2 runs (27 to 30 atoms): 89 to 168 s each on 16 vCPUs (AMD EPYC).", "ωB97X-D3(BJ) relaxations and vibrations, and single points in four functionals, in PySCF, 2 runs (27 to 30 atoms): 7,586 to 9,839 s each on 16 vCPUs (AMD EPYC).", "search over shapes, conformers and spins, with the learned potential OrbMol-v2, 2 runs (2 to 5 atoms): 10 to 13 s each on 4 vCPUs (AMD EPYC, Intel Xeon).", "ωB97X-D3(BJ) relaxations and vibrations, and single points in four functionals, in PySCF, 2 runs (2 to 5 atoms): 8 to 24 s each on 4 vCPUs (AMD EPYC).", "search for a reaction's path, with the learned potential OrbMol-v2, 2 runs (32 atoms): 784 to 888 s each on 16 vCPUs (Intel Xeon).", "ωB97X-D3(BJ) saddle search and vibrations, and single points in four functionals, in PySCF (32 atoms): 9,798 s on 16 vCPUs (AMD EPYC).", "ωB97X-D3(BJ) relaxation of a complex, its vibrations, and single points in four functionals, in PySCF (32 atoms): 8,909 s on 16 vCPUs (Intel Xeon)."]}